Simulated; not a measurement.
{"series": "The 180° wall on (100), with the tetragonal pattern reversed and the polar layers in register, moving so that the threefold oxygens pass through the cations' plane, into the next tetrahedron along c, in Hf₀.₅Zr₀.₅O₂ (ordered, in planes that alternate along c), on its own relaxed lattice, with a defect at (0, 0, 0) and (0.25, −0.25, 0.25) of the non-polar parent's cell, in a supercell of 192 sites", "what_changes": "the defect", "about": "These values are gathered from the members' own records, and the series may have further members that aren't given here. A pair of members is compared in the methods that have both. The methods disagree on it if two put it in opposite orders, each by more than any stated margin, and it's otherwise too close to tell if one is within that margin. Signs are counted likewise. A percentage is null where the mean size is within the margin. Agreement between methods doesn't show that they're right.", "quantities": [{"quantity": "the defect's binding energy to the wall, in eV", "methods_and_checks": ["Plane-wave PAW DFT at 0 K in the DFT code. The structures are r²SCAN+rVV10's, and the other methods are single points on those, scaled to their own lattices. No measured binding energy was found. In cells of 1.5 to 2.25 times the area, those of 54 cases in wurtzites changed on average by 7% of their mean size (one more took another form), three in PbTiO₃ by 27% and nine in HfO₂ by 23%."], "members": [{"member": "Al in place of Hf paired with a vacancy of O, with a charge of +1", "note": "In 1 of the 7 relaxed structures, which are marked below, a host atom lies over 1 Å from its place in the clean cell, so the defect has changed its form there. Any value that rests on them includes that change, which in so narrow a cell can take in a whole layer of oxygen. Such a layer can be half reversed, so the wall's stated distances are then only nominal, a lower form at one place may have been refused as another's, and one step's barrier isn't like for like with other defects'. At 1 of its places the flat wall was no minimum, and all or part of it moved with no barrier.", "r²SCAN+rVV10": 1.029, "r²SCAN": 1.08, "PBEsol": 0.992, "LDA": 0.929, "HSE06": 1.161}, {"member": "Gd in place of Hf paired with a vacancy of O, with a charge of +1", "note": "At 2 of its places the flat wall was no minimum, and all or part of it moved with no barrier.", "r²SCAN+rVV10": 1.319, "r²SCAN": 1.373, "PBEsol": 1.238, "LDA": 1.216, "HSE06": 1.453}, {"member": "La in place of Hf paired with a vacancy of O, with a charge of +1", "note": "In 1 of the 6 relaxed structures, which are marked below, a host atom lies over 1 Å from its place in the clean cell, so the defect has changed its form there. Any value that rests on them includes that change, which in so narrow a cell can take in a whole layer of oxygen. Such a layer can be half reversed, so the wall's stated distances are then only nominal, a lower form at one place may have been refused as another's, and one step's barrier isn't like for like with other defects'. Deep in A the search also found a form that is 0.22 eV lower in r²SCAN+rVV10. It isn't counted, since an atom had hopped or too much of the host had moved, so the form that is counted is only metastable. From 2 of its places all or part of the flat wall leant or moved, as it relaxed or in the search for lower forms.", "r²SCAN+rVV10": 1.406, "r²SCAN": 1.517, "PBEsol": 1.344, "LDA": 1.27, "HSE06": 1.652}, {"member": "Si in place of Hf paired with a vacancy of O, neutral", "note": "Deep in A the defect shifted 1 of the rows beside it by over a third of a reversal. Deep in B the defect shifted 1 of the rows beside it by over a third of a reversal. The defect's own distortion blurs where the wall lies, so the wall's places are only numbered, as the bands join them. A wall can slide as it relaxes, and several starts can end as one, so the numbered places needn't be those where it was put, nor evenly spaced.", "r²SCAN+rVV10": 0.192, "r²SCAN": 0.209, "PBEsol": 0.36, "LDA": 0.29, "HSE06": 0.243}, {"member": "Sr in place of Hf paired with a vacancy of O, neutral", "note": "At 2 of its places the flat wall was no minimum, and all or part of it moved with no barrier.", "r²SCAN+rVV10": 1.214, "r²SCAN": 1.287, "PBEsol": 1.156, "LDA": 1.128, "HSE06": 1.388}, {"member": "Y in place of Hf paired with a vacancy of O, with a charge of +1", "note": "In 1 of the 9 states, which are marked below, an atom has entered the vacancy's cage of counter-ions or gone over halfway to its site, or lies over 1.8 Å off the clean wall's path. Their energies include that hop, so no binding, barrier or difference between the domains is given that would rest on them. At 3 of its places the flat wall was no minimum, and all or part of it moved with no barrier.", "r²SCAN+rVV10": 1.267, "r²SCAN": 1.319, "PBEsol": 1.19, "LDA": 1.168, "HSE06": 1.388}], "agreement": {"margin": 0.02, "all methods": {"on_each_member's_sign": {"agree": 6, "disagree": 0}, "on_each_pair's_order": {"agree": 14, "disagree": 0, "too_close_to_tell": 1}}, "r²SCAN against r²SCAN+rVV10": {"on_each_member's_sign": {"agree": 6, "disagree": 0}, "on_each_pair's_order": {"agree": 15, "disagree": 0}, "mean_difference": 0.0597, "mean_absolute_difference_as_percent_of_the_mean_size": 5.6, "mean_absolute_difference_in_changes_between_members_as_percent_of_their_mean_size": 7.7}, "PBEsol against r²SCAN+rVV10": {"on_each_member's_sign": {"agree": 6, "disagree": 0}, "on_each_pair's_order": {"agree": 15, "disagree": 0}, "mean_difference": -0.0245, "mean_absolute_difference_as_percent_of_the_mean_size": 7.5, "mean_absolute_difference_in_changes_between_members_as_percent_of_their_mean_size": 19.6}, "LDA against r²SCAN+rVV10": {"on_each_member's_sign": {"agree": 6, "disagree": 0}, "on_each_pair's_order": {"agree": 15, "disagree": 0}, "mean_difference": -0.071, "mean_absolute_difference_as_percent_of_the_mean_size": 9.7, "mean_absolute_difference_in_changes_between_members_as_percent_of_their_mean_size": 17.5}, "HSE06 against r²SCAN+rVV10": {"on_each_member's_sign": {"agree": 6, "disagree": 0}, "on_each_pair's_order": {"agree": 14, "disagree": 0, "too_close_to_tell": 1}, "mean_difference": 0.143, "mean_absolute_difference_as_percent_of_the_mean_size": 13.3, "mean_absolute_difference_in_changes_between_members_as_percent_of_their_mean_size": 16.2}}}, {"quantity": "the highest climb to pass the defect, in the harder direction, less the clean wall's barrier, in eV", "methods_and_checks": ["Plane-wave PAW DFT at 0 K in the DFT code. The structures are r²SCAN+rVV10's, and the other methods are single points on those, scaled to their own lattices. These barriers are for a periodic cell, and none has been checked against a measurement. In AlN eight defects' effects on one changed by 100% of their mean size, on average, in a cell of twice the area."], "members": [{"member": "Al in place of Hf paired with a vacancy of O, with a charge of +1", "note": "In 1 of the 7 relaxed structures, which are marked below, a host atom lies over 1 Å from its place in the clean cell, so the defect has changed its form there. Any value that rests on them includes that change, which in so narrow a cell can take in a whole layer of oxygen. Such a layer can be half reversed, so the wall's stated distances are then only nominal, a lower form at one place may have been refused as another's, and one step's barrier isn't like for like with other defects'. At 1 of its places the flat wall was no minimum, and all or part of it moved with no barrier. Band 4 has a well on its way. Between its images the highest climbs, upwards and downwards, are 1.22 and 0.36 eV in r²SCAN+rVV10, while the other values count only its top and its ends. Switching carries one part of the defect along, and a wall that leaves it behind wasn't calculated.", "r²SCAN+rVV10": 1.301, "r²SCAN": 1.326, "PBEsol": 1.23, "LDA": 1.204, "HSE06": 1.376}, {"member": "Gd in place of Hf paired with a vacancy of O, with a charge of +1", "note": "At 2 of its places the flat wall was no minimum, and all or part of it moved with no barrier. Band 3 has a well on its way. Between its images the highest climbs, upwards and downwards, are 1.47 and 0.42 eV in r²SCAN+rVV10, while the other values count only its top and its ends. Switching carries one part of the defect along, and a wall that leaves it behind wasn't calculated.", "r²SCAN+rVV10": 1.357, "r²SCAN": 1.407, "PBEsol": 1.267, "LDA": 1.243, "HSE06": 1.494}, {"member": "La in place of Hf paired with a vacancy of O, with a charge of +1", "note": "In 1 of the 6 relaxed structures, which are marked below, a host atom lies over 1 Å from its place in the clean cell, so the defect has changed its form there. Any value that rests on them includes that change, which in so narrow a cell can take in a whole layer of oxygen. Such a layer can be half reversed, so the wall's stated distances are then only nominal, a lower form at one place may have been refused as another's, and one step's barrier isn't like for like with other defects'. Deep in A the search also found a form that is 0.22 eV lower in r²SCAN+rVV10. It isn't counted, since an atom had hopped or too much of the host had moved, so the form that is counted is only metastable. From 2 of its places all or part of the flat wall leant or moved, as it relaxed or in the search for lower forms. Band 3 has a well on its way. Between its images the highest climbs, upwards and downwards, are 1.57 and 0.27 eV in r²SCAN+rVV10, while the other values count only its top and its ends. Switching carries one part of the defect along, and a wall that leaves it behind wasn't calculated.", "r²SCAN+rVV10": 1.46, "r²SCAN": 1.566, "PBEsol": 1.382, "LDA": 1.304, "HSE06": 1.701}, {"member": "Si in place of Hf paired with a vacancy of O, neutral", "note": "Deep in A the defect shifted 1 of the rows beside it by over a third of a reversal. Deep in B the defect shifted 1 of the rows beside it by over a third of a reversal. The defect's own distortion blurs where the wall lies, so the wall's places are only numbered, as the bands join them. A wall can slide as it relaxes, and several starts can end as one, so the numbered places needn't be those where it was put, nor evenly spaced. Switching carries one part of the defect along, and a wall that leaves it behind wasn't calculated.", "r²SCAN": 1.337, "PBEsol": 1.145, "LDA": 1.054, "HSE06": 1.419}, {"member": "Sr in place of Hf paired with a vacancy of O, neutral", "note": "At 2 of its places the flat wall was no minimum, and all or part of it moved with no barrier. Band 3 has a well on its way. Between its images the highest climbs, upwards and downwards, are 1.36 and 0.03 eV in r²SCAN+rVV10, while the other values count only its top and its ends. Switching carries one part of the defect along, and a wall that leaves it behind wasn't calculated.", "r²SCAN+rVV10": 1.248, "r²SCAN": 1.314, "PBEsol": 1.179, "LDA": 1.154, "HSE06": 1.417}]}]}